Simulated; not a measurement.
{"series": "Selective deposition: HfCl₄ [hafnium tetrachloride] on a layer of each inhibitor on hydroxylated hexagonal La₂O₃(0001), with 10.0 OH per nm²", "what_changes": "the inhibitor", "about": "These values are gathered from the members' own records, and the series may have further members that aren't given here. A pair of members is compared in the methods that have both. The methods disagree on it if two put it in opposite orders, each by more than any stated margin, and it's otherwise too close to tell if one is within that margin. Signs are counted likewise. A percentage is null where the mean size is within the margin. Agreement between methods doesn't show that they're right.", "quantities": [{"quantity": "the whole precursor's adsorption energy on the full layer, in eV", "methods_and_checks": ["Plane-wave PAW DFT on slabs in the DFT code. Learned potentials proposed the structures, r²SCAN+rVV10 converged them, and any other method is a single point on those. Energies have no zero-point terms. Each member has the fastest of its searched reactions, by transition-state theory at 250 °C and 10 Pa, so the sort can change along the series. A product can fall back until its by-product leaves, or until a further step uses it up, which is assumed to take a second. An H atom that splits off an arriving molecule on a metal is assumed not to return. The layer is one packing in a small periodic cell, on an ideal slab, and a missing molecule repeats in every cell. A real layer has a range of gaps, and boundaries and dirt, and can spread aside to make room. A co-reactant can also change it, as by hydrolysing a silane's remaining ligands. So these numbers don't say whether a real film grows. No barrier in a layer has been checked against a measurement. Forty cases on layers were searched again, from another seed and with twice the effort. In r²SCAN+rVV10, 76 bound states moved by 0.06 eV on average (5% of the binding), and three were lower by 0.2 to 0.9 eV. 126 reactions' tops moved by 0.15 eV (13% of their mean distance from the gas's level): 12 were lower by 0.2 to 1.3 eV, and 14 higher by 0.2 to 1.0. So the fastest rate at 250 °C moved over a hundredfold on 17 of 75 faces. Both searches share their potentials and their rules for sites, and can miss the same path. These are calculated steps on ideal slabs, and no forecast of whether or where a film grows, even where the methods agree. A rule that we built on such steps called 22 of 50 published cases of selective deposition rightly (44%), where always saying “no selectivity” gets 25."], "members": [{"member": "BuSH [butanethiol]", "r²SCAN+rVV10": -0.35, "rev-vdW-DF2": -0.31, "optB88-vdW": -0.48, "HSE06-D3(BJ)": -0.42, "ωB97M-V": -0.39}, {"member": "aniline", "r²SCAN+rVV10": -0.75, "rev-vdW-DF2": -0.53, "optB88-vdW": -0.75, "HSE06-D3(BJ)": -0.85, "ωB97M-V": -0.95}], "agreement": {"margin": 0.1, "all methods": {"on_each_member's_sign": {"agree": 2, "disagree": 0}, "on_each_pair's_order": {"agree": 1, "disagree": 0}}, "rev-vdW-DF2 against r²SCAN+rVV10": {"on_each_member's_sign": {"agree": 2, "disagree": 0}, "on_each_pair's_order": {"agree": 1, "disagree": 0}, "mean_difference": 0.13, "mean_absolute_difference_as_percent_of_the_mean_size": 23.6, "mean_absolute_difference_in_changes_between_members_as_percent_of_their_mean_size": 45.0}, "optB88-vdW against r²SCAN+rVV10": {"on_each_member's_sign": {"agree": 2, "disagree": 0}, "on_each_pair's_order": {"agree": 1, "disagree": 0}, "mean_difference": -0.065, "mean_absolute_difference_as_percent_of_the_mean_size": 11.8, "mean_absolute_difference_in_changes_between_members_as_percent_of_their_mean_size": 32.5}, "HSE06-D3(BJ) against r²SCAN+rVV10": {"on_each_member's_sign": {"agree": 2, "disagree": 0}, "on_each_pair's_order": {"agree": 1, "disagree": 0}, "mean_difference": -0.085, "mean_absolute_difference_as_percent_of_the_mean_size": 15.5, "mean_absolute_difference_in_changes_between_members_as_percent_of_their_mean_size": 7.5}, "ωB97M-V against r²SCAN+rVV10": {"on_each_member's_sign": {"agree": 2, "disagree": 0}, "on_each_pair's_order": {"agree": 1, "disagree": 0}, "mean_difference": -0.12, "mean_absolute_difference_as_percent_of_the_mean_size": 21.8, "mean_absolute_difference_in_changes_between_members_as_percent_of_their_mean_size": 40.0}}}, {"quantity": "the energy of the fastest reaction's top on the full layer, from the reactants, in eV", "methods_and_checks": ["Plane-wave PAW DFT on slabs in the DFT code. Learned potentials proposed the structures, r²SCAN+rVV10 converged them, and any other method is a single point on those. Energies have no zero-point terms. Each member has the fastest of its searched reactions, by transition-state theory at 250 °C and 10 Pa, so the sort can change along the series. A product can fall back until its by-product leaves, or until a further step uses it up, which is assumed to take a second. An H atom that splits off an arriving molecule on a metal is assumed not to return. The layer is one packing in a small periodic cell, on an ideal slab, and a missing molecule repeats in every cell. A real layer has a range of gaps, and boundaries and dirt, and can spread aside to make room. A co-reactant can also change it, as by hydrolysing a silane's remaining ligands. So these numbers don't say whether a real film grows. No barrier in a layer has been checked against a measurement. Forty cases on layers were searched again, from another seed and with twice the effort. In r²SCAN+rVV10, 76 bound states moved by 0.06 eV on average (5% of the binding), and three were lower by 0.2 to 0.9 eV. 126 reactions' tops moved by 0.15 eV (13% of their mean distance from the gas's level): 12 were lower by 0.2 to 1.3 eV, and 14 higher by 0.2 to 1.0. So the fastest rate at 250 °C moved over a hundredfold on 17 of 75 faces. Both searches share their potentials and their rules for sites, and can miss the same path. These are calculated steps on ideal slabs, and no forecast of whether or where a film grows, even where the methods agree. A rule that we built on such steps called 22 of 50 published cases of selective deposition rightly (44%), where always saying “no selectivity” gets 25."], "members": [{"member": "BuSH [butanethiol]", "note": "O–H* + HfCl₄ → O–HfCl₃* + HCl. Its top is a constrained structure, and no saddle. Somewhere on its path other bonds changed too, or an inhibitor was pushed up.", "rev-vdW-DF2": 2.0, "optB88-vdW": 1.82, "HSE06-D3(BJ)": 1.45, "ωB97M-V": 1.52}, {"member": "aniline", "note": "[C₆H₆N]* + HfCl₄ → Cl* + [C₆H₆N]HfCl₃, where the inhibitor's group is in square brackets. Its top is a constrained structure, and no saddle. Somewhere on its path other bonds changed too, or an inhibitor was pushed up.", "r²SCAN+rVV10": -0.49, "rev-vdW-DF2": -0.12, "optB88-vdW": -0.38, "HSE06-D3(BJ)": -0.61, "ωB97M-V": -0.72}]}, {"quantity": "the whole precursor's adsorption energy on the layer with one molecule missing, in eV", "methods_and_checks": ["Plane-wave PAW DFT on slabs in the DFT code. Learned potentials proposed the structures, r²SCAN+rVV10 converged them, and any other method is a single point on those. Energies have no zero-point terms. Each member has the fastest of its searched reactions, by transition-state theory at 250 °C and 10 Pa, so the sort can change along the series. A product can fall back until its by-product leaves, or until a further step uses it up, which is assumed to take a second. An H atom that splits off an arriving molecule on a metal is assumed not to return. The layer is one packing in a small periodic cell, on an ideal slab, and a missing molecule repeats in every cell. A real layer has a range of gaps, and boundaries and dirt, and can spread aside to make room. A co-reactant can also change it, as by hydrolysing a silane's remaining ligands. So these numbers don't say whether a real film grows. No barrier in a layer has been checked against a measurement. Forty cases on layers were searched again, from another seed and with twice the effort. In r²SCAN+rVV10, 76 bound states moved by 0.06 eV on average (5% of the binding), and three were lower by 0.2 to 0.9 eV. 126 reactions' tops moved by 0.15 eV (13% of their mean distance from the gas's level): 12 were lower by 0.2 to 1.3 eV, and 14 higher by 0.2 to 1.0. So the fastest rate at 250 °C moved over a hundredfold on 17 of 75 faces. Both searches share their potentials and their rules for sites, and can miss the same path. These are calculated steps on ideal slabs, and no forecast of whether or where a film grows, even where the methods agree. A rule that we built on such steps called 22 of 50 published cases of selective deposition rightly (44%), where always saying “no selectivity” gets 25."], "members": [{"member": "BuSH [butanethiol]", "r²SCAN+rVV10": -0.56, "rev-vdW-DF2": -0.49, "optB88-vdW": -0.75, "HSE06-D3(BJ)": -0.66, "ωB97M-V": -0.65}, {"member": "aniline", "r²SCAN+rVV10": -1.74, "rev-vdW-DF2": -1.47, "optB88-vdW": -1.75, "HSE06-D3(BJ)": -1.96, "ωB97M-V": -1.93}], "agreement": {"margin": 0.1, "all methods": {"on_each_member's_sign": {"agree": 2, "disagree": 0}, "on_each_pair's_order": {"agree": 1, "disagree": 0}}, "rev-vdW-DF2 against r²SCAN+rVV10": {"on_each_member's_sign": {"agree": 2, "disagree": 0}, "on_each_pair's_order": {"agree": 1, "disagree": 0}, "mean_difference": 0.17, "mean_absolute_difference_as_percent_of_the_mean_size": 14.8, "mean_absolute_difference_in_changes_between_members_as_percent_of_their_mean_size": 16.9}, "optB88-vdW against r²SCAN+rVV10": {"on_each_member's_sign": {"agree": 2, "disagree": 0}, "on_each_pair's_order": {"agree": 1, "disagree": 0}, "mean_difference": -0.1, "mean_absolute_difference_as_percent_of_the_mean_size": 8.7, "mean_absolute_difference_in_changes_between_members_as_percent_of_their_mean_size": 15.3}, "HSE06-D3(BJ) against r²SCAN+rVV10": {"on_each_member's_sign": {"agree": 2, "disagree": 0}, "on_each_pair's_order": {"agree": 1, "disagree": 0}, "mean_difference": -0.16, "mean_absolute_difference_as_percent_of_the_mean_size": 13.9, "mean_absolute_difference_in_changes_between_members_as_percent_of_their_mean_size": 10.2}, "ωB97M-V against r²SCAN+rVV10": {"on_each_member's_sign": {"agree": 2, "disagree": 0}, "on_each_pair's_order": {"agree": 1, "disagree": 0}, "mean_difference": -0.14, "mean_absolute_difference_as_percent_of_the_mean_size": 12.2, "mean_absolute_difference_in_changes_between_members_as_percent_of_their_mean_size": 8.5}}}, {"quantity": "the energy of the fastest reaction's top on the layer with one molecule missing, from the reactants, in eV", "methods_and_checks": ["Plane-wave PAW DFT on slabs in the DFT code. Learned potentials proposed the structures, r²SCAN+rVV10 converged them, and any other method is a single point on those. Energies have no zero-point terms. Each member has the fastest of its searched reactions, by transition-state theory at 250 °C and 10 Pa, so the sort can change along the series. A product can fall back until its by-product leaves, or until a further step uses it up, which is assumed to take a second. An H atom that splits off an arriving molecule on a metal is assumed not to return. The layer is one packing in a small periodic cell, on an ideal slab, and a missing molecule repeats in every cell. A real layer has a range of gaps, and boundaries and dirt, and can spread aside to make room. A co-reactant can also change it, as by hydrolysing a silane's remaining ligands. So these numbers don't say whether a real film grows. No barrier in a layer has been checked against a measurement. Forty cases on layers were searched again, from another seed and with twice the effort. In r²SCAN+rVV10, 76 bound states moved by 0.06 eV on average (5% of the binding), and three were lower by 0.2 to 0.9 eV. 126 reactions' tops moved by 0.15 eV (13% of their mean distance from the gas's level): 12 were lower by 0.2 to 1.3 eV, and 14 higher by 0.2 to 1.0. So the fastest rate at 250 °C moved over a hundredfold on 17 of 75 faces. Both searches share their potentials and their rules for sites, and can miss the same path. These are calculated steps on ideal slabs, and no forecast of whether or where a film grows, even where the methods agree. A rule that we built on such steps called 22 of 50 published cases of selective deposition rightly (44%), where always saying “no selectivity” gets 25."], "members": [{"member": "BuSH [butanethiol]", "note": "O–H* + HfCl₄ → O–HfCl₃* + HCl. Its top is a constrained structure, and no saddle. The path was still rising at its top, so the true one may be higher, unless that rise was only the springs' strain.", "r²SCAN+rVV10": -0.03, "rev-vdW-DF2": 0.24, "optB88-vdW": -0.01, "HSE06-D3(BJ)": -0.35, "ωB97M-V": -0.05}, {"member": "aniline", "note": "O–H* + HfCl₄ → O–HfCl₃* + HCl. Its top is a constrained structure, and no saddle. The path was still rising at its top, so the true one may be higher, unless that rise was only the springs' strain. Somewhere on its path other bonds changed too, or an inhibitor was pushed up.", "r²SCAN+rVV10": -1.16, "rev-vdW-DF2": -0.89, "optB88-vdW": -1.16, "HSE06-D3(BJ)": -1.4, "ωB97M-V": -1.27}], "agreement": {"margin": 0.1, "all methods": {"on_each_member's_sign": {"agree": 1, "disagree": 1}, "on_each_pair's_order": {"agree": 1, "disagree": 0}}, "rev-vdW-DF2 against r²SCAN+rVV10": {"on_each_member's_sign": {"agree": 1, "disagree": 0, "too_close_to_tell": 1}, "on_each_pair's_order": {"agree": 1, "disagree": 0}, "mean_difference": 0.27, "mean_absolute_difference_as_percent_of_the_mean_size": 45.4, "mean_absolute_difference_in_changes_between_members_as_percent_of_their_mean_size": 0.0}, "optB88-vdW against r²SCAN+rVV10": {"on_each_member's_sign": {"agree": 1, "disagree": 0, "too_close_to_tell": 1}, "on_each_pair's_order": {"agree": 1, "disagree": 0}, "mean_difference": 0.01, "mean_absolute_difference_as_percent_of_the_mean_size": 1.7, "mean_absolute_difference_in_changes_between_members_as_percent_of_their_mean_size": 1.8}, "HSE06-D3(BJ) against r²SCAN+rVV10": {"on_each_member's_sign": {"agree": 1, "disagree": 0, "too_close_to_tell": 1}, "on_each_pair's_order": {"agree": 1, "disagree": 0}, "mean_difference": -0.28, "mean_absolute_difference_as_percent_of_the_mean_size": 47.1, "mean_absolute_difference_in_changes_between_members_as_percent_of_their_mean_size": 7.1}, "ωB97M-V against r²SCAN+rVV10": {"on_each_member's_sign": {"agree": 1, "disagree": 0, "too_close_to_tell": 1}, "on_each_pair's_order": {"agree": 1, "disagree": 0}, "mean_difference": -0.065, "mean_absolute_difference_as_percent_of_the_mean_size": 10.9, "mean_absolute_difference_in_changes_between_members_as_percent_of_their_mean_size": 8.0}}}]}